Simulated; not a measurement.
{"material": "P6₃mc CdS(10-10) on R-3m CuInO₂(01-12)", "family": "junctions of semiconductors and insulators", "design": {"substrate": "CuInO2", "film": "CdS", "fit": 1}, "method": "One abrupt interface between two stoichiometric slabs in vacuum, at 0 K, with the film strained to the substrate. Indices are on the axes of each space group's standard setting. Each crystal was relaxed beforehand in r²SCAN+rVV10 in VASP. The learned potential PET-MAD ranked its faces and endings, and with D3 chose the arrangement, and but for magnetic metals and some other magnets set the film's thinning and inner displacements and each slab's far face, which DFT holds as they are. r²SCAN+rVV10 in our DFT code (PAW, 480 eV, dipole correction) relaxed up to 6 Å on each side of the interface, and the same atoms of each slab alone, for up to three pairs of endings. The values are those of the pair with the highest work of separation less the cost of its two cuts, which is the potential's less what the bare slabs gain in DFT. Band edges are those of the unstrained bulk crystals in HSE06, plus any spin–orbit shift from r²SCAN in VASP, lined up by the atoms' potentials in each slab's middle, and followed to the interface along any field there.", "check_against_measurements": {"summary": "The valence offsets were compared with published measurements on 103 pairs, whatever face was measured, and the conduction offsets on 40, many of them derived from measured gaps. They were 0.91 and 0.93 eV off (root mean square). Half of the valence offsets were within 0.38 eV, but 19 missed by over 1 eV, and the worst by 3.9 eV. Sorted afterwards, those with a face that is said to be made neutral by a partly filled plane, or with a warning of a field, did no better than predicting no change, and those with a gap of over 6 eV were about 1.2 eV off. The work and the dipole are unchecked. About a fifth of the library was added after this comparison: most of its magnets, ordered alloys and semimetals, every crystal of over 24 atoms, and those with Pr, Nd or a noble gas.", "properties": {"valence offset": {"bar": "missed, with a mean error in a change of 0.92 eV, against a bar of 0.35 and 1.76 for predicting no change", "least_change_taken_as_resolved": "0.95 eV"}, "conduction offset": {"bar": "missed, with a mean error in a change of 0.70 eV, against a bar of 0.35 and 1.42 for predicting no change", "least_change_taken_as_resolved": "0.95 eV"}}}, "known_limit": "Our DFT code often warns that a k-mesh, which is shifted off Γ, lacks the crystal's symmetry. For 107 bulk crystals with that warning, the HSE06 gaps were within 0.1 eV of VASP's. Its effect on the slabs is untested.", "warnings": ["Nothing tests how far the two crystals would react in time, or whether this interface could be grown. Other faces, endings or oxygen contents can give very different values."], "substrate": {"formula": "CuInO2", "space_group": "R-3m", "lattice_lengths_A": [3.299, 3.299, 17.358], "face": "(01-12)", "cells_in_the_ending": 1, "outer_planes_before_relaxing": "O, CuIn at 0.6 Å, O at 1.1 Å, O at 2.7 Å", "on_the_relaxed_bare_face": "each element's outermost atom lies at a depth of 0.0 Å for O, 0.6 Å for Cu and 0.6 Å for In", "hse06_gap_eV": 1.69, "r2scan_rvv10_gap_without_spin_orbit_coupling_eV": 0.66, "spin_orbit_coupling_included": true, "bare_ionisation_energy_eV": 5.67, "bare_electron_affinity_eV": 3.98}, "film": {"formula": "CdS", "space_group": "P6_3mc", "lattice_lengths_A": [4.149, 4.149, 6.761], "face": "(10-10)", "cells_in_the_ending": 1, "outer_planes_before_relaxing": "CdS, CdS at 1.2 Å", "on_the_relaxed_bare_face": "each element's outermost atom lies at a depth of 0.0 Å for S and 0.8 Å for Cd", "note": "The lattice lengths are the unstrained crystal's, and the bare levels the strained film's.", "hse06_gap_eV": 2.19, "r2scan_rvv10_gap_without_spin_orbit_coupling_eV": 1.59, "spin_orbit_coupling_included": true, "bare_ionisation_energy_eV": 6.76, "bare_electron_affinity_eV": 4.56}, "fit": "3 cells of CdS(10-10) on 4 of CuInO₂(01-12), with [0001] along [2-1-10], in 80.4 Å² and 216 atoms; the film is strained by −2.1% and −2.4% in the plane and +2.7% along its normal", "values": {"valence_offset_eV": -0.71, "conduction_offset_eV": -0.2, "work_of_separation_J_per_m2": 0.65, "shortest_distance_across_A": 2.32, "interface_dipole_eV": 0.38, "alignment": "staggered (type II), with the lower conduction edge in CdS and the higher valence edge in CuInO₂"}, "standard_errors": {}, "definitions": {"valence_offset_eV": "The film's valence edge less the substrate's.", "conduction_offset_eV": "The film's conduction edge less the substrate's.", "work_of_separation_J_per_m2": "The energy to part the interface into two relaxed slabs, with the film still strained.", "shortest_distance_across_A": "The shortest distance between an atom of the substrate and one of the film.", "interface_dipole_eV": "How far joining raises the film's levels against the substrate's, from where a common vacuum level puts them."}, "search": ["the learned potential PET-MAD, with D3's dispersion, relaxed 32 placings, and has a work of separation of 0.66 J/m² for this one", "CuInO₂ ends, before relaxing and in one cell of its face, in O, CuIn at 0.6 Å, O at 1.1 Å, O at 2.7 Å", "CdS ends, before relaxing and in one cell of its face, in CdS, CdS at 1.2 Å"], "other_endings": [], "bonding": "shortest distance across 2.32 Å (Cd–O, the film's atom first); contacts within 1.17 times their covalent radii and 0.7 Å of both atoms' shortest: Cd–O 2.5 per nm² at 2.32–2.45 Å, S–In 2.5 per nm² at 2.67 Å, Cd–Cu 1.2 per nm² at 2.72 Å", "structure": {"cell_A": [[6.599, 0.0, 0.0], [0.0, 12.183, 0.0], [0.0, 0.0, 60.48]], "symbols": "O Cu In O O Cu In O O Cu In O O Cu In O O Cu In O O Cu In O O Cu In O O Cu In O O Cu In O O Cu In O O Cu In O O Cu In O O Cu In O O Cu In O O Cu In O O Cu In O O Cu In O O Cu In O O Cu In O O Cu In O O Cu In O O Cu In O O Cu In O O Cu In O O Cu In O O Cu In O O Cu In O O Cu In O O Cu In O O Cu In O O Cu In O O Cu In O O Cu In O O Cu In O O Cu In O O Cu In O Cd S Cd S Cd S Cd S Cd S Cd S Cd S Cd S Cd S Cd S Cd S Cd S Cd S Cd S Cd S Cd S Cd S Cd S Cd S Cd S Cd S Cd S Cd S Cd S Cd S Cd S Cd S Cd S Cd S Cd S Cd S Cd S Cd S Cd S Cd S Cd S", "substrate_atoms": 144, "positions_from_the_learned_potential_A": [[3.3, 0.64, 7.93], [3.3, 5.0, 8.53], [1.65, 1.77, 8.54], [3.3, 3.21, 8.96], [1.65, 1.6, 10.68], [1.65, 5.95, 11.25], [3.3, 2.92, 11.15], [1.65, 4.2, 11.74], [3.3, 2.47, 13.29], [3.3, 0.73, 13.87], [1.65, 3.78, 13.87], [3.3, 5.08, 14.44], [1.65, 3.36, 16.01], [1.65, 1.62, 16.58], [3.3, 4.67, 16.58], [1.65, 5.98, 17.15], [3.3, 4.26, 18.72], [3.3, 2.52, 19.29], [1.65, 5.56, 19.29], [3.3, 0.78, 19.87], [1.65, 5.15, 21.44], [1.65, 3.41, 22.01], [3.3, 0.37, 22.01], [1.65, 1.67, 22.58], [3.3, 6.04, 24.15], [3.3, 4.3, 24.72], [1.65, 1.26, 24.72], [0.0, 2.57, 25.29], [1.64, 0.82, 26.85], [1.7, 5.17, 27.45], [3.29, 2.11, 27.44], [1.68, 3.44, 28.01], [3.34, 1.76, 29.61], [6.43, 0.01, 29.83], [1.63, 3.07, 30.2], [6.56, 4.29, 30.58], [3.3, 6.73, 7.93], [3.3, 11.1, 8.53], [1.65, 7.86, 8.54], [3.3, 9.3, 8.96], [1.65, 7.69, 10.68], [1.65, 12.05, 11.25], [3.3, 9.02, 11.15], [1.65, 10.3, 11.74], [3.3, 8.56, 13.29], [3.3, 6.82, 13.87], [1.65, 9.87, 13.87], [3.3, 11.17, 14.44], [1.65, 9.46, 16.01], [1.65, 7.72, 16.58], [3.3, 10.76, 16.58], [1.65, 12.07, 17.15], [3.3, 10.35, 18.72], [3.3, 8.61, 19.29], [1.65, 11.65, 19.29], [3.3, 6.87, 19.87], [1.65, 11.24, 21.44], [1.65, 9.5, 22.01], [3.3, 6.46, 22.01], [1.65, 7.76, 22.58], [3.3, 12.14, 24.15], [3.3, 10.4, 24.72], [1.65, 7.35, 24.72], [0.0, 8.66, 25.29], [1.66, 6.91, 26.86], [1.63, 11.27, 27.42], [3.28, 8.24, 27.44], [1.66, 9.54, 28.01], [3.28, 7.87, 29.62], [0.05, 6.07, 30.17], [1.63, 9.31, 30.24], [6.5, 10.5, 30.4], [6.6, 0.64, 7.93], [0.0, 5.0, 8.53], [4.95, 1.77, 8.54], [0.0, 3.21, 8.96], [4.95, 1.6, 10.68], [4.95, 5.95, 11.25], [6.6, 2.92, 11.15], [4.95, 4.2, 11.74], [6.6, 2.47, 13.29], [6.6, 0.73, 13.87], [4.95, 3.78, 13.87], [6.6, 5.08, 14.44], [4.95, 3.36, 16.01], [4.95, 1.62, 16.58], [6.6, 4.67, 16.58], [4.95, 5.98, 17.15], [6.6, 4.26, 18.72], [6.6, 2.52, 19.29], [4.95, 5.56, 19.29], [6.6, 0.78, 19.87], [4.95, 5.15, 21.44], [4.95, 3.41, 22.01], [6.6, 0.37, 22.01], [4.95, 1.67, 22.58], [6.6, 6.04, 24.15], [6.6, 4.3, 24.72], [4.95, 1.26, 24.72], [3.3, 2.57, 25.29], [4.95, 0.84, 26.84], [4.91, 5.2, 27.35], [0.01, 2.17, 27.41], [4.92, 3.46, 27.86], [6.54, 1.78, 29.5], [3.5, 12.17, 30.09], [4.94, 3.19, 29.99], [3.32, 4.35, 30.66], [6.6, 6.73, 7.93], [0.0, 11.1, 8.53], [4.95, 7.86, 8.54], [0.0, 9.3, 8.96], [4.95, 7.69, 10.68], [4.95, 12.05, 11.25], [6.6, 9.02, 11.15], [4.95, 10.3, 11.74], [6.6, 8.56, 13.29], [6.6, 6.82, 13.87], [4.95, 9.87, 13.87], [6.6, 11.17, 14.44], [4.95, 9.46, 16.01], [4.95, 7.72, 16.58], [6.6, 10.76, 16.58], [4.95, 12.07, 17.15], [6.6, 10.35, 18.72], [6.6, 8.61, 19.29], [4.95, 11.65, 19.29], [6.6, 6.87, 19.87], [4.95, 11.24, 21.44], [4.95, 9.5, 22.01], [6.6, 6.46, 22.01], [4.95, 7.76, 22.58], [6.6, 12.14, 24.15], [6.6, 10.4, 24.72], [4.95, 7.35, 24.72], [3.3, 8.66, 25.29], [4.95, 6.94, 26.86], [4.98, 11.28, 27.39], [0.03, 8.22, 27.45], [4.95, 9.52, 27.87], [0.03, 7.85, 29.63], [3.28, 6.07, 29.99], [4.98, 9.19, 29.99], [3.44, 10.43, 30.71], [0.24, 9.9, 51.72], [4.59, 9.91, 52.55], [4.0, 7.87, 51.21], [1.44, 7.87, 50.99], [0.66, 11.93, 48.57], [4.74, 11.93, 48.72], [4.03, 9.9, 47.4], [1.5, 9.91, 47.37], [0.73, 9.9, 44.96], [4.8, 9.91, 44.99], [4.03, 7.87, 43.71], [1.5, 7.88, 43.68], [0.73, 11.93, 41.27], [4.8, 11.94, 41.3], [4.03, 9.9, 40.02], [1.5, 9.91, 39.99], [0.73, 9.9, 37.58], [4.8, 9.91, 37.61], [4.09, 7.87, 36.27], [1.56, 7.87, 36.42], [0.72, 11.9, 33.75], [4.81, 11.95, 34.03], [3.78, 9.99, 32.98], [1.34, 9.68, 32.85], [0.24, 1.78, 51.72], [4.59, 1.78, 52.55], [4.0, 11.94, 51.21], [1.44, 11.94, 50.99], [0.66, 3.81, 48.57], [4.74, 3.81, 48.72], [4.03, 1.78, 47.4], [1.5, 1.78, 47.37], [0.73, 1.78, 44.96], [4.8, 1.79, 44.99], [4.03, 11.93, 43.71], [1.5, 11.94, 43.68], [0.73, 3.81, 41.27], [4.8, 3.82, 41.3], [4.03, 1.78, 40.02], [1.5, 1.78, 39.99], [0.73, 1.78, 37.58], [4.8, 1.79, 37.61], [3.94, 11.93, 36.44], [1.44, 11.94, 36.22], [0.73, 3.96, 33.81], [4.79, 3.84, 33.96], [3.7, 1.78, 33.24], [1.38, 1.84, 32.53], [0.24, 5.84, 51.72], [4.59, 5.84, 52.55], [4.0, 3.81, 51.21], [1.44, 3.81, 50.99], [0.66, 7.87, 48.57], [4.74, 7.87, 48.72], [4.03, 5.84, 47.4], [1.5, 5.84, 47.37], [0.73, 5.84, 44.96], [4.8, 5.85, 44.99], [4.03, 3.81, 43.71], [1.5, 3.81, 43.68], [0.73, 7.87, 41.27], [4.8, 7.88, 41.3], [4.03, 5.84, 40.02], [1.5, 5.84, 39.99], [0.73, 5.84, 37.58], [4.8, 5.85, 37.61], [3.98, 3.83, 36.39], [1.46, 3.81, 36.25], [0.61, 7.7, 34.16], [4.71, 7.8, 33.8], [3.72, 5.7, 32.7], [1.28, 6.01, 32.53]], "relaxed_positions_A": [[3.3, 0.64, 7.93], [3.3, 5.0, 8.53], [1.65, 1.77, 8.54], [3.3, 3.21, 8.96], [1.65, 1.6, 10.68], [1.65, 5.95, 11.25], [3.3, 2.92, 11.15], [1.65, 4.2, 11.74], [3.3, 2.47, 13.29], [3.3, 0.73, 13.87], [1.65, 3.78, 13.87], [3.3, 5.08, 14.44], [1.65, 3.36, 16.01], [1.65, 1.62, 16.58], [3.3, 4.67, 16.58], [1.65, 5.98, 17.15], [3.3, 4.26, 18.72], [3.3, 2.52, 19.29], [1.65, 5.56, 19.29], [3.3, 0.78, 19.87], [1.65, 5.15, 21.44], [1.65, 3.41, 22.01], [3.3, 0.37, 22.01], [1.65, 1.67, 22.58], [3.3, 6.04, 24.15], [3.3, 4.3, 24.72], [1.65, 1.26, 24.72], [0.0, 2.57, 25.29], [1.64, 0.83, 26.86], [1.69, 5.18, 27.44], [3.28, 2.12, 27.44], [1.68, 3.45, 28.01], [3.34, 1.79, 29.64], [6.44, 0.04, 29.9], [1.62, 3.12, 30.19], [6.55, 4.33, 30.59], [3.3, 6.73, 7.93], [3.3, 11.1, 8.53], [1.65, 7.86, 8.54], [3.3, 9.3, 8.96], [1.65, 7.69, 10.68], [1.65, 12.05, 11.25], [3.3, 9.02, 11.15], [1.65, 10.3, 11.74], [3.3, 8.56, 13.29], [3.3, 6.82, 13.87], [1.65, 9.87, 13.87], [3.3, 11.17, 14.44], [1.65, 9.46, 16.01], [1.65, 7.72, 16.58], [3.3, 10.76, 16.58], [1.65, 12.07, 17.15], [3.3, 10.35, 18.72], [3.3, 8.61, 19.29], [1.65, 11.65, 19.29], [3.3, 6.87, 19.87], [1.65, 11.24, 21.44], [1.65, 9.5, 22.01], [3.3, 6.46, 22.01], [1.65, 7.76, 22.58], [3.3, 12.14, 24.15], [3.3, 10.4, 24.72], [1.65, 7.35, 24.72], [0.0, 8.66, 25.29], [1.66, 6.92, 26.87], [1.63, 11.28, 27.42], [3.28, 8.25, 27.44], [1.66, 9.55, 28.03], [3.29, 7.91, 29.64], [-0.03, 6.1, 30.13], [1.63, 9.33, 30.23], [6.51, 10.53, 30.45], [6.6, 0.64, 7.93], [0.0, 5.0, 8.53], [4.95, 1.77, 8.54], [0.0, 3.21, 8.96], [4.95, 1.6, 10.68], [4.95, 5.95, 11.25], [6.6, 2.92, 11.15], [4.95, 4.2, 11.74], [6.6, 2.47, 13.29], [6.6, 0.73, 13.87], [4.95, 3.78, 13.87], [6.6, 5.08, 14.44], [4.95, 3.36, 16.01], [4.95, 1.62, 16.58], [6.6, 4.67, 16.58], [4.95, 5.98, 17.15], [6.6, 4.26, 18.72], [6.6, 2.52, 19.29], [4.95, 5.56, 19.29], [6.6, 0.78, 19.87], [4.95, 5.15, 21.44], [4.95, 3.41, 22.01], [6.6, 0.37, 22.01], [4.95, 1.67, 22.58], [6.6, 6.04, 24.15], [6.6, 4.3, 24.72], [4.95, 1.26, 24.72], [3.3, 2.57, 25.29], [4.95, 0.85, 26.85], [4.91, 5.21, 27.34], [0.01, 2.17, 27.41], [4.92, 3.47, 27.86], [6.54, 1.81, 29.52], [3.49, 12.22, 30.16], [4.94, 3.23, 29.98], [3.32, 4.38, 30.66], [6.6, 6.73, 7.93], [0.0, 11.1, 8.53], [4.95, 7.86, 8.54], [0.0, 9.3, 8.96], [4.95, 7.69, 10.68], [4.95, 12.05, 11.25], [6.6, 9.02, 11.15], [4.95, 10.3, 11.74], [6.6, 8.56, 13.29], [6.6, 6.82, 13.87], [4.95, 9.87, 13.87], [6.6, 11.17, 14.44], [4.95, 9.46, 16.01], [4.95, 7.72, 16.58], [6.6, 10.76, 16.58], [4.95, 12.07, 17.15], [6.6, 10.35, 18.72], [6.6, 8.61, 19.29], [4.95, 11.65, 19.29], [6.6, 6.87, 19.87], [4.95, 11.24, 21.44], [4.95, 9.5, 22.01], [6.6, 6.46, 22.01], [4.95, 7.76, 22.58], [6.6, 12.14, 24.15], [6.6, 10.4, 24.72], [4.95, 7.35, 24.72], [3.3, 8.66, 25.29], [4.95, 6.96, 26.86], [4.97, 11.29, 27.36], [0.03, 8.22, 27.45], [4.95, 9.54, 27.87], [0.02, 7.87, 29.63], [3.33, 6.11, 30.02], [4.98, 9.24, 29.98], [3.44, 10.47, 30.73], [0.21, 9.9, 51.75], [4.56, 9.9, 52.58], [3.97, 7.87, 51.24], [1.41, 7.87, 51.02], [0.63, 11.93, 48.6], [4.71, 11.93, 48.75], [4.0, 9.89, 47.43], [1.47, 9.9, 47.4], [0.7, 9.89, 44.99], [4.77, 9.9, 45.02], [4.0, 7.86, 43.74], [1.47, 7.87, 43.71], [0.7, 11.92, 41.3], [4.77, 11.93, 41.33], [4.0, 9.89, 40.05], [1.47, 9.9, 40.02], [0.7, 9.89, 37.61], [4.77, 9.9, 37.64], [4.06, 7.86, 36.29], [1.54, 7.86, 36.48], [0.72, 11.89, 33.74], [4.82, 11.95, 34.07], [3.81, 9.99, 32.97], [1.37, 9.66, 32.87], [0.21, 1.77, 51.75], [4.56, 1.78, 52.58], [3.97, 11.93, 51.24], [1.41, 11.93, 51.02], [0.63, 3.8, 48.6], [4.71, 3.8, 48.75], [4.0, 1.77, 47.43], [1.47, 1.78, 47.4], [0.7, 1.77, 44.99], [4.77, 1.78, 45.02], [4.0, 11.92, 43.74], [1.47, 11.93, 43.71], [0.7, 3.8, 41.3], [4.77, 3.81, 41.33], [4.0, 1.77, 40.05], [1.47, 1.78, 40.02], [0.7, 1.77, 37.61], [4.77, 1.78, 37.64], [3.92, 11.93, 36.46], [1.42, 11.93, 36.24], [0.72, 3.92, 33.86], [4.78, 3.8, 33.96], [3.75, 1.73, 33.09], [1.38, 1.85, 32.53], [0.21, 5.84, 51.75], [4.56, 5.84, 52.58], [3.97, 3.81, 51.24], [1.41, 3.81, 51.02], [0.63, 7.87, 48.6], [4.71, 7.87, 48.75], [4.0, 5.83, 47.43], [1.47, 5.84, 47.4], [0.7, 5.83, 44.99], [4.77, 5.84, 45.02], [4.0, 3.8, 43.74], [1.47, 3.81, 43.71], [0.7, 7.86, 41.3], [4.77, 7.87, 41.33], [4.0, 5.83, 40.05], [1.47, 5.84, 40.02], [0.7, 5.83, 37.61], [4.77, 5.84, 37.64], [3.97, 3.82, 36.38], [1.45, 3.8, 36.31], [0.62, 7.7, 34.2], [4.72, 7.8, 33.84], [3.78, 5.71, 32.67], [1.32, 5.97, 32.65]], "largest_force_eV_per_A": 0.035}, "run_times": ["structure search with the learned potential PET-MAD and D3 (216 atoms): 451 s on 16 vCPUs (AMD EPYC).", "r²SCAN+rVV10 potentials and edges of a bulk crystal in our DFT code, 2 runs (4 atoms): 5 s each on 16 vCPUs (AMD EPYC, Intel Xeon).", "HSE06 band edges of a bulk crystal in our DFT code, 2 runs (4 atoms): 9 to 23 s each on 16 vCPUs (AMD EPYC, Intel Xeon).", "r²SCAN+rVV10 relaxation of a slab in our DFT code, 3 runs (72 to 216 atoms): 109 to 1,564 s each on 16 vCPUs (Intel Xeon).", "r²SCAN+rVV10 single point of a slab in our DFT code, 3 runs (72 to 216 atoms): 39 to 434 s each on 16 vCPUs (AMD EPYC, Intel Xeon)."]}